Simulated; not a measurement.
{"material": "P-3m1 SbTe(0001) on Ia-3 La₂O₃(110)", "family": "junctions of semiconductors and insulators", "design": {"substrate": "La2O3 Ia-3", "film": "SbTe", "fit": 1}, "method": "Our DFT code. r²SCAN+rVV10 with PAW at 480 eV and a dipole correction, on two stoichiometric slabs that meet at one interface, in vacuum. A metal's slab is about 12 Å thick, and another's about 18 to 22 Å, or less in the densest crystals. The learned potential PET-MAD, with D3, thins the strained film, relaxes each slab's far face, and searches the placings of a few stored endings. It moves a magnetic metal, and some other magnets, only as a whole, and those thin as a usual metal does. For up to three pairs of endings, DFT then relaxes up to 6 Å on each side of the interface, with the rest of the film rigid, and the same atoms of each slab alone. The values are those of the pair with the highest work of separation less the cost of its two cuts, which is the potential's less what the bare slabs gain in DFT. Band edges are the unstrained bulk crystals' in HSE06, plus spin–orbit shifts from r²SCAN in VASP where an element is as heavy as Cu (in a magnet, only with Se, Br, Te or I). They are lined up by the atoms' potentials in each slab's middle, and followed to the interface along any field there. Where a metal's carriers enter r²SCAN's own bands, they are read just behind the relaxed atoms. The crystals were relaxed once beforehand in VASP's r²SCAN+rVV10, and PET-MAD ranked their faces.", "check_against_measurements": {"summary": "The valence offsets were compared with published measurements on 103 pairs, whatever face was measured, and the conduction offsets on 40, many of them derived from measured gaps. They were 0.91 and 0.93 eV off (root mean square). Half of the valence offsets were within 0.38 eV, but 19 missed by over 1 eV, and the worst by 3.9 eV. Sorted afterwards, those with a face that is said to be made neutral by a partly filled plane, or with a warning of a field, did no better than predicting no change, and those with a gap of over 6 eV were about 1.2 eV off. The work and the dipole are unchecked. About a fifth of the library was added after this comparison: most of its magnets, ordered alloys and semimetals, every crystal of over 24 atoms, and those with Pr, Nd or a noble gas.", "properties": {"valence offset": {"bar": "missed, with a mean error in a change of 0.92 eV, against a bar of 0.35 and 1.76 for predicting no change", "least_change_taken_as_resolved": "0.95 eV"}, "conduction offset": {"bar": "missed, with a mean error in a change of 0.70 eV, against a bar of 0.35 and 1.42 for predicting no change", "least_change_taken_as_resolved": "0.95 eV"}}}, "no_result": "The band edges of bulk SbTe couldn't be calculated, so no DFT was run on the interface. The electrons did not reach self-consistency.", "run_times": ["r²SCAN+rVV10 potentials and edges of a bulk crystal in our DFT code, 2 runs (12 to 40 atoms): 6 to 14 s each on 16 vCPUs (AMD EPYC).", "HSE06 band edges of a bulk crystal in our DFT code (40 atoms): 18 s on 60 vCPUs (AMD EPYC).", "HSE06 band edges of a bulk crystal in our DFT code (12 atoms): 38 s on 16 vCPUs (AMD EPYC).", "structure search with the learned potential PET-MAD and D3 (332 atoms): 851 s on 16 vCPUs (AMD EPYC)."]}